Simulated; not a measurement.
{"material": "R-3 CrCl₃(0001) on P6₃/mmc GaS(0001)", "family": "junctions of semiconductors and insulators", "design": {"substrate": "GaS", "film": "CrCl3", "fit": 1}, "method": "One abrupt interface between two stoichiometric slabs in vacuum, at 0 K, with the film strained to the substrate. Indices are on the axes of each space group's standard setting. Each crystal was relaxed beforehand in r²SCAN+rVV10 in VASP. The learned potential PET-MAD ranked its faces and endings, and with D3 chose the arrangement, and but for magnetic metals and some other magnets set the film's thinning and inner displacements and each slab's far face, which DFT holds as they are. r²SCAN+rVV10 in our DFT code (PAW, 480 eV, dipole correction) relaxed up to 6 Å on each side of the interface, and the same atoms of each slab alone, for up to three pairs of endings. The values are those of the pair with the highest work of separation less the cost of its two cuts, which is the potential's less what the bare slabs gain in DFT. Band edges are those of the unstrained bulk crystals in HSE06, plus any spin–orbit shift from r²SCAN in VASP, lined up by the atoms' potentials in each slab's middle, and followed to the interface along any field there.", "check_against_measurements": {"summary": "The valence offsets were compared with published measurements on 103 pairs, whatever face was measured, and the conduction offsets on 40, many of them derived from measured gaps. They were 0.91 and 0.93 eV off (root mean square). Half of the valence offsets were within 0.38 eV, but 19 missed by over 1 eV, and the worst by 3.9 eV. Sorted afterwards, those with a face that is said to be made neutral by a partly filled plane, or with a warning of a field, did no better than predicting no change, and those with a gap of over 6 eV were about 1.2 eV off. The work and the dipole are unchecked. About a fifth of the library was added after this comparison: most of its magnets, ordered alloys and semimetals, every crystal of over 24 atoms, and those with Pr, Nd or a noble gas.", "properties": {"valence offset": {"bar": "missed, with a mean error in a change of 0.92 eV, against a bar of 0.35 and 1.76 for predicting no change", "least_change_taken_as_resolved": "0.95 eV"}, "conduction offset": {"bar": "missed, with a mean error in a change of 0.70 eV, against a bar of 0.35 and 1.42 for predicting no change", "least_change_taken_as_resolved": "0.95 eV"}}}, "known_limit": "Our DFT code often warns that a k-mesh, which is shifted off Γ, lacks the crystal's symmetry. For 107 bulk crystals with that warning, the HSE06 gaps were within 0.1 eV of VASP's. Its effect on the slabs is untested.", "warnings": ["HSE06 can miss a magnet's gap by over 1 eV. It makes those of iron(III)'s and chromium(III)'s oxides too wide, and those of manganese(II)'s compounds too narrow.", "Nothing tests how far the two crystals would react in time, or whether this interface could be grown. Other faces, endings or oxygen contents can give very different values."], "substrate": {"formula": "GaS", "space_group": "P6_3/mmc", "lattice_lengths_A": [3.578, 3.578, 15.471], "face": "(0001)", "cells_in_the_ending": 1, "outer_planes_before_relaxing": "S, Ga at 1.1 Å", "on_the_relaxed_bare_face": "each element's outermost atom lies at a depth of 0.0 Å for S and 1.1 Å for Ga", "hse06_gap_eV": 2.28, "r2scan_rvv10_gap_without_spin_orbit_coupling_eV": 1.82, "spin_orbit_coupling_included": true, "bare_ionisation_energy_eV": 6.06, "bare_electron_affinity_eV": 3.79}, "film": {"formula": "CrCl3", "space_group": "R-3", "lattice_lengths_A": [5.952, 5.952, 17.203], "face": "(0001)", "cells_in_the_ending": 1, "outer_planes_before_relaxing": "Cl₃, Cr₂ at 1.3 Å, Cl₃ at 2.7 Å", "on_the_relaxed_bare_face": "each element's outermost atom lies at a depth of 0.0 Å for Cl and 1.3 Å for Cr", "note": "The lattice lengths are the unstrained crystal's, and the bare levels the strained film's.", "hse06_gap_eV": 3.91, "r2scan_rvv10_gap_without_spin_orbit_coupling_eV": 2.43, "spin_orbit_coupling_included": false, "bare_ionisation_energy_eV": 8.42, "bare_electron_affinity_eV": 4.5}, "fit": "1 cell of CrCl₃(0001) on 3 of GaS(0001), with [11-20] along [1-100], in 33.3 Å² and 68 atoms; the film is strained by +4.1% and +4.1% in the plane and −4.5% along its normal", "values": {"valence_offset_eV": -2.39, "conduction_offset_eV": -0.76, "work_of_separation_J_per_m2": 0.23, "shortest_distance_across_A": 3.71, "interface_dipole_eV": -0.04, "alignment": "staggered (type II), with the lower conduction edge in CrCl₃ and the higher valence edge in GaS"}, "standard_errors": {}, "definitions": {"valence_offset_eV": "The film's valence edge less the substrate's.", "conduction_offset_eV": "The film's conduction edge less the substrate's.", "work_of_separation_J_per_m2": "The energy to part the interface into two relaxed slabs, with the film still strained.", "shortest_distance_across_A": "The shortest distance between an atom of the substrate and one of the film.", "interface_dipole_eV": "How far joining raises the film's levels against the substrate's, from where a common vacuum level puts them."}, "search": ["the learned potential PET-MAD, with D3's dispersion, relaxed 32 placings, and has a work of separation of 0.23 J/m² for this one", "GaS ends, before relaxing and in one cell of its face, in S, Ga at 1.1 Å", "CrCl₃ ends, before relaxing and in one cell of its face, in Cl₃, Cr₂ at 1.3 Å, Cl₃ at 2.7 Å", "the potential has no spin, and was given Al in place of Cr", "in the search, magnetic CrCl₃ kept its bulk's structure throughout"], "other_endings": [], "bonding": "shortest distance across 3.71 Å (Cl–S, the film's atom first); contacts within 1.17 times their covalent radii and 0.7 Å of both atoms' shortest: none", "magnetism": ["bulk CrCl₃ is ferromagnetic, with 3.0 µB on Cr and 3.0 µB for each formula unit, which came lowest from 8 collinear starts in VASP's r²SCAN before it was relaxed, though another nearly ties with it; longer and non-collinear orders weren't tried, and the real crystal's may differ", "in our DFT code's spheres, which differ from VASP's, its magnetic atoms nearest the interface have 2.7 µB on Cr, against 2.7 µB on Cr at the bare face; inside the slab they have 2.8 µB on Cr", "with spins started as in the bulk, the joined cell has 24.0 µB, and its parts 24.0"], "moments_of_the_structures_atoms_bohr_magnetons": [-0.0, 0.0, -0.0, -0.0, -0.0, -0.0, -0.0, -0.0, -0.0, -0.0, -0.0, -0.0, -0.0, 0.0, -0.0, -0.0, -0.0, -0.0, -0.0, -0.0, -0.0, -0.0, -0.0, -0.0, -0.0, 0.0, -0.0, -0.0, -0.0, -0.0, -0.0, -0.0, -0.0, -0.0, -0.0, -0.0, -0.02, -0.02, -0.02, 2.75, 2.75, -0.02, -0.02, -0.02, -0.02, -0.02, -0.02, 2.75, 2.75, -0.02, -0.02, -0.02, -0.02, -0.02, -0.02, 2.75, 2.75, -0.02, -0.02, -0.02, -0.02, -0.02, -0.02, 2.74, 2.74, -0.02, -0.02, -0.02], "structure": {"cell_A": [[0.0, 6.198, 0.0], [-5.368, -3.099, 0.0], [0.0, 0.0, 56.0]], "symbols": "S Ga Ga S S Ga Ga S S Ga Ga S S Ga Ga S S Ga Ga S S Ga Ga S S Ga Ga S S Ga Ga S S Ga Ga S Cl Cl Cl Cr Cr Cl Cl Cl Cl Cl Cl Cr Cr Cl Cl Cl Cl Cl Cl Cr Cr Cl Cl Cl Cl Cl Cl Cr Cr Cl Cl Cl", "substrate_atoms": 36, "positions_from_the_learned_potential_A": [[-3.58, 2.07, 6.9], [-1.79, 1.04, 7.98], [-1.79, 1.03, 10.42], [-3.58, 2.07, 11.5], [-1.79, 1.03, 14.65], [-3.58, 2.07, 15.72], [-3.58, 2.07, 18.16], [-1.79, 1.03, 19.23], [-3.58, 2.07, 22.38], [-1.79, 1.03, 23.46], [-1.79, 1.03, 25.91], [-3.58, 2.06, 26.98], [-5.37, -1.03, 6.9], [-3.58, -2.06, 7.98], [-3.58, 4.13, 10.42], [-5.37, -1.03, 11.5], [-3.58, -2.07, 14.65], [-5.37, -1.03, 15.72], [-5.37, -1.03, 18.16], [-3.58, -2.07, 19.23], [-5.37, -1.03, 22.38], [-3.58, 4.13, 23.46], [-3.58, 4.13, 25.91], [-0.0, 2.06, 26.98], [-1.79, -1.03, 6.9], [-0.0, 4.13, 7.98], [-5.37, 1.03, 10.42], [-1.79, 5.16, 11.5], [-5.37, 1.03, 14.65], [-1.79, 5.16, 15.72], [-1.79, 5.16, 18.16], [-5.37, 1.03, 19.23], [-1.79, 5.16, 22.38], [-0.0, 4.13, 23.46], [-0.0, 4.13, 25.91], [-1.79, 5.16, 26.98], [-5.29, -3.06, 49.1], [-1.81, 2.96, 49.1], [-3.71, 0.04, 49.1], [-3.6, 2.05, 47.84], [-0.02, 2.05, 47.83], [-3.7, 4.05, 46.56], [-1.82, 1.13, 46.56], [-5.29, 0.96, 46.56], [-1.71, 3.14, 43.63], [-3.6, -0.13, 43.63], [-0.13, 0.04, 43.63], [-0.02, 2.05, 42.36], [-1.81, 5.15, 42.36], [-0.12, 4.05, 41.09], [-3.61, -1.97, 41.09], [-1.71, 0.96, 41.09], [-3.5, 0.04, 38.16], [-0.02, 6.06, 38.16], [-1.92, 3.14, 38.16], [-1.81, 5.15, 36.89], [-3.6, 2.05, 36.88], [-1.91, 0.95, 35.62], [-0.03, 4.23, 35.62], [-3.5, 4.06, 35.62], [-5.29, -3.06, 32.68], [-1.81, 2.96, 32.68], [-3.71, 0.04, 32.68], [-3.6, 2.05, 31.42], [-0.02, 2.05, 31.41], [-3.7, 4.05, 30.14], [-1.82, 1.13, 30.14], [-5.29, 0.96, 30.14]], "relaxed_positions_A": [[-3.58, 2.07, 6.9], [-1.79, 1.04, 7.98], [-1.79, 1.03, 10.42], [-3.58, 2.07, 11.5], [-1.79, 1.03, 14.65], [-3.58, 2.07, 15.72], [-3.58, 2.07, 18.16], [-1.79, 1.03, 19.23], [-3.58, 2.07, 22.38], [-1.79, 1.03, 23.46], [-1.79, 1.03, 25.9], [-3.58, 2.06, 26.96], [-5.37, -1.03, 6.9], [-3.58, -2.06, 7.98], [-3.58, 4.13, 10.42], [-5.37, -1.03, 11.5], [-3.58, -2.07, 14.65], [-5.37, -1.03, 15.72], [-5.37, -1.03, 18.16], [-3.58, -2.07, 19.23], [-5.37, -1.03, 22.38], [-3.58, 4.13, 23.46], [-3.58, 4.13, 25.9], [-0.0, 2.06, 26.96], [-1.79, -1.03, 6.9], [-0.0, 4.13, 7.98], [-5.37, 1.03, 10.42], [-1.79, 5.16, 11.5], [-5.37, 1.03, 14.65], [-1.79, 5.16, 15.72], [-1.79, 5.16, 18.16], [-5.37, 1.03, 19.23], [-1.79, 5.16, 22.38], [-0.0, 4.13, 23.46], [-0.0, 4.13, 25.9], [-1.79, 5.16, 26.98], [-5.29, -3.06, 49.18], [-1.81, 2.96, 49.18], [-3.71, 0.04, 49.18], [-3.6, 2.05, 47.92], [-0.02, 2.05, 47.91], [-3.7, 4.05, 46.64], [-1.82, 1.13, 46.64], [-5.29, 0.96, 46.64], [-1.71, 3.14, 43.71], [-3.6, -0.13, 43.71], [-0.13, 0.04, 43.71], [-0.02, 2.05, 42.44], [-1.81, 5.15, 42.44], [-0.12, 4.05, 41.17], [-3.61, -1.97, 41.17], [-1.71, 0.96, 41.17], [-3.5, 0.04, 38.24], [-0.02, 6.06, 38.24], [-1.92, 3.14, 38.24], [-1.81, 5.15, 36.97], [-3.6, 2.05, 36.96], [-1.91, 0.95, 35.7], [-0.03, 4.23, 35.7], [-3.5, 4.06, 35.7], [-5.25, -3.03, 32.7], [-1.81, 2.92, 32.7], [-3.75, 0.06, 32.7], [-3.6, 2.05, 31.41], [-0.02, 2.05, 31.4], [-3.75, 4.03, 30.11], [-1.81, 1.19, 30.11], [-5.24, 0.93, 30.11]], "largest_force_eV_per_A": 0.043}, "notes_on_the_results": {"warnings": ["Real CrCl₃ is an antiferromagnet, whose ferromagnetic layers alternate in direction."]}, "run_times": ["structure search with the learned potential PET-MAD and D3 (68 atoms): 98 s on 16 vCPUs (AMD EPYC).", "r²SCAN+rVV10 potentials and edges of a bulk crystal in our DFT code, 2 runs (8 atoms): 5 to 11 s each on 16 vCPUs (AMD EPYC).", "HSE06 band edges of a bulk crystal in our DFT code, 2 runs (8 atoms): 5 to 15 s each on 16 vCPUs (AMD EPYC).", "r²SCAN+rVV10 relaxation of a slab in our DFT code, 3 runs (32 to 68 atoms): 21 to 727 s each on 16 vCPUs (AMD EPYC, Intel Xeon).", "r²SCAN+rVV10 single point of a slab in our DFT code, 3 runs (32 to 68 atoms): 9 to 569 s each on 16 vCPUs (AMD EPYC, Intel Xeon)."]}